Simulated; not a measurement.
{"formula": "ZrCoC", "space_group": "P-62m", "property": "Bader charges", "method": {"name": "r²SCAN, with Bader's analysis of the density", "program": "our DFT code", "known_error": "In our tests on over 100 crystals, our DFT code's and VASP's mean charges of an element differed by 0.01 e in the median, and by about 0.3 e at most, in perchlorates, where our DFT code's match a calculation with all the electrons."}, "notes": ["Sites are numbered by element in the order of the structure's list, and are given only where an element's atoms differ by 0.05 e or more.", "A Bader charge is not an oxidation state: in a salt it's usually smaller, and in an alloy it also counts how the atoms share the space.", "Our own script averages the atoms' charges, and gives any maximum of the density on a bond between two like atoms of a non-metal or metalloid to those atoms.", "Electrons between the atoms, as in an electride, count as an atom's unless the density has a maximum there.", "The remaining notes are on the crystal's structure and ground state.", "r²SCAN can give a metal moments that are too large, or that the real one lacks, and can choose the wrong order."], "structure": {"cell": {"a": 6.023, "c": 3.272}, "sites": [["Zr", "3f", 0.4068, 0, 0], ["Co", "3g", 0.7611, 0, 0.5], ["C", "1a", 0, 0, 0], ["C", "2d", "1/3", "2/3", 0.5]], "relaxed_in": "r²SCAN", "starting_structure": "a guess, made by putting other elements into a known structure and scaling its cell"}, "values": {"mean_charges_e": {"Zr": 1.73, "Co": -0.08, "C": -1.65}, "charges_of_unlike_sites_e": {"C1": -1.37, "C2": -1.79}, "mean_basin_volumes_Å3": {"Zr": 11.6, "Co": 11.2, "C": 11.5}}, "ground_state": {"method": "r²SCAN", "program": "our DFT code", "energy_above_hull_meV_per_atom": 344, "magnetic_order": "antiferromagnetic"}, "run_times": {"this_property": ["Our DFT code, r²SCAN single point with Bader charges (18 atoms, 8×8×8 k-mesh, spin-polarised): 47 s on 16 vCPUs (AMD EPYC)."]}}